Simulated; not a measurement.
{"formula": "Ba2SnP2", "space_group": "P2_1/c", "property": "band gap", "method": {"name": "HSE06, without phonons or spin–orbit coupling, but for the values that name the coupling", "program": "dft"}, "notes": ["HSE06's band edges were sought on its k-mesh, at points where the ground state's bands lie at or near their edges, and where its own levels pointed to a narrower gap. So a place that symmetry doesn't fix is usually taken from those bands, and is only rough.", "The change that spin–orbit coupling makes to the gap is from HSE06 made self-consistent with it.", "Coordinates of k are in the reciprocal axes of the conventional cell."], "values": {"band_gap_eV": 0.78, "gap_type": "indirect", "valence_top_at": "near k = (0.38, 0, −0.23)", "conduction_bottom_at": "near k = (0.27, 0, −0.32)", "least_direct_gap_eV": 0.81, "least_direct_gap_at": "near k = (0.37, 0, −0.27)", "band_gap_with_spin_orbit_eV": 0.78, "gap_type_with_spin_orbit": "indirect, but nearly direct", "least_direct_gap_with_spin_orbit_eV": 0.8}, "structure": {"cell": {"a": 8.768, "b": 9.68, "c": 7.669, "beta": 104.73}, "sites": [["Ba", "4e", 0.0135, 0.1362, 0.2614], ["Ba", "4e", 0.4527, 0.6596, 0.0835], ["Sn", "4e", 0.3448, 0.051, 0.9869], ["P", "4e", 0.2184, 0.6136, 0.6569], ["P", "4e", 0.2434, 0.1098, 0.6611]], "relaxed_in": "r²SCAN+rVV10", "starting_structure": "a guess, made by putting other elements into another crystal's structure, and relaxing or resizing it with learned potentials"}, "ground_state": {"method": "r²SCAN+rVV10", "program": "dft", "energy_above_hull_meV_per_atom": 26, "band_gap_eV": 0.56, "band_gap_with_spin_orbit_eV": 0.55, "magnetic_order": "none"}, "notes_on_the_results": {"notes": ["At their nearest, the two edges' k-points lie 0.12 Å⁻¹ apart."], "on_the_method": {"known_error": "In our tests on 27 semiconductors to which it gave under 1 eV, HSE06 missed the measured gap by 0.2 eV on average."}}, "run_times": {"this_property": ["HSE06 single point with band energies (20 atoms, 24 k-points, bands at 8 k-points): 35 s on 32 vCPUs (AMD EPYC).", "HSE06 single point with band energies (20 atoms, 6 k-points, bands at 3 k-points): 20 s on 16 vCPUs (AMD EPYC).", "HSE06+SOC single point with band energies (20 atoms, 6 k-points, bands at 3 k-points): 1.8 min on 32 vCPUs (AMD EPYC).", "Together these used 83 vCPU-minutes."]}}